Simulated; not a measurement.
{"material": "amorphous Si₉₂Y₈ oxide", "family": "silicate, aluminate and oxynitride glasses", "design": {"Al": 0, "Mg": 0, "Sr": 0, "La": 0, "Y": 8, "Sc": 0, "Ta": 0, "Ti": 0, "nitrogen": 0}, "nominal_atomic_percent": {"Si": 31.08, "Y": 2.7, "O": 66.22}, "method": "One small cell of this glass, which a learned potential quenched from the melt. r²SCAN in the DFT code relaxed the atoms without spin, in a cell whose volume the potential had set, and HSE06 was run on the result. A gap lies between a cell's highest filled and lowest empty levels at Γ, so tail and defect states count. The formation energy is from the elements' crystals and O₂ and N₂ molecules, with no correction. The quench is many orders of magnitude faster than any real melt's, and the glass has no hydrogen or pores, so a deposited film may be denser or lighter. This composition may crystallise or unmix when it is really melted.", "check_against_measurements": "None of these values has been checked against measurements.", "atoms_in_the_cell": {"O": 53, "Si": 25, "Y": 2}, "shows_crystalline_order": false, "formation_energy_ev_per_atom": -2.944, "r2scan_gap_ev": 5.181, "hse06_gap_ev": 6.254, "relaxation": {"converged": true, "steps": 9, "energy_change_ev": -0.093, "largest_force_left_ev_per_angstrom": 0.053}, "structure_from_the_learned_potential": {"cubic_cell_side_angstrom": 10.678, "positions_angstrom": {"O": [[7.957, 9.294, 0.466], [8.272, 9.29, 5.924], [7.449, 4.716, 5.053], [5.798, 3.406, 9.374], [2.908, 5.579, 4.327], [6.269, 2.325, 2.987], [2.925, 9.379, 4.687], [4.554, 8.069, 8.254], [10.237, 1.417, 9.848], [0.608, 5.926, 5.71], [3.594, 3.061, 8.16], [4.023, 7.701, 3.156], [2.558, 0.594, 6.232], [7.486, 7.188, 4.426], [1.322, 6.127, 10.469], [7.915, 5.229, 2.516], [2.024, 0.755, 0.017], [10.461, 5.812, 8.423], [4.958, 5.438, 7.906], [6.119, 10.622, 2.096], [8.374, 3.32, 9.716], [9.536, 4.258, 6.608], [7.156, 3.37, 7.155], [9.7, 7.643, 10.057], [1.437, 3.819, 9.259], [10.01, 3.494, 2.286], [1.384, 1.67, 2.376], [7.624, 1.294, 8.746], [10.637, 10.577, 6.047], [3.663, 4.777, 10.184], [8.576, 2.357, 5.073], [1.488, 7.874, 2.945], [9.052, 6.877, 6.59], [5.503, 5.669, 3.59], [1.068, 10.405, 8.429], [9.644, 5.323, 0.449], [2.726, 9.966, 2.108], [0.983, 2.069, 7.444], [10.222, 8.384, 4.537], [1.227, 3.756, 4.011], [9.698, 8.203, 1.977], [2.142, 4.158, 6.492], [4.397, 0.77, 4.126], [7.973, 1.144, 0.661], [3.978, 1.536, 1.696], [4.974, 10.294, 6.379], [10.64, 9.844, 0.192], [9.169, 10.669, 3.752], [5.854, 10.42, 10.113], [4.532, 6.914, 5.742], [1.758, 4.027, 1.293], [10.347, 6.013, 3.028], [6.644, 7.541, 7.018]], "Si": [[3.774, 10.601, 5.378], [9.487, 8.772, 0.504], [8.686, 1.736, 9.968], [5.071, 6.942, 7.265], [2.535, 0.808, 1.56], [7.144, 2.922, 8.672], [8.212, 3.613, 5.941], [2.07, 4.676, 10.501], [4.49, 4.217, 8.888], [1.702, 4.863, 5.115], [2.0, 3.256, 7.823], [10.123, 5.727, 6.853], [9.462, 5.074, 2.031], [6.872, 10.5, 0.644], [7.868, 7.707, 5.928], [0.696, 0.244, 9.921], [10.432, 6.206, 9.984], [4.238, 6.473, 4.212], [5.185, 1.185, 2.761], [10.605, 7.634, 3.17], [9.589, 9.826, 5.032], [1.129, 0.516, 6.982], [7.081, 5.698, 3.855], [2.794, 8.771, 3.203], [0.996, 3.245, 2.5]], "Y": [[8.331, 1.796, 3.086], [5.95, 9.688, 8.106]]}}, "structure_relaxed_by_dft": {"cubic_cell_side_angstrom": 10.678, "positions_angstrom": {"O": [[7.964, 9.314, 0.423], [8.267, 9.279, 5.916], [7.44, 4.723, 5.069], [5.803, 3.381, 9.37], [2.91, 5.604, 4.32], [6.241, 2.303, 3.101], [2.87, 9.323, 4.71], [4.522, 7.981, 8.256], [10.24, 1.436, 9.873], [0.637, 5.931, 5.727], [3.593, 3.031, 8.157], [4.023, 7.711, 3.139], [2.549, 0.556, 6.263], [7.456, 7.184, 4.419], [1.332, 6.148, 10.436], [7.922, 5.211, 2.529], [2.04, 0.773, 0.027], [10.444, 5.832, 8.417], [4.982, 5.386, 7.849], [6.159, 10.629, 2.121], [8.372, 3.323, 9.74], [9.55, 4.256, 6.604], [7.179, 3.367, 7.166], [9.744, 7.702, 10.02], [1.436, 3.85, 9.218], [10.023, 3.527, 2.252], [1.403, 1.709, 2.372], [7.644, 1.297, 8.758], [10.618, 10.576, 6.067], [3.67, 4.798, 10.127], [8.608, 2.358, 5.089], [1.48, 7.87, 2.894], [9.042, 6.862, 6.547], [5.496, 5.651, 3.555], [1.052, 10.413, 8.459], [9.64, 5.409, 0.456], [2.712, 9.985, 2.139], [0.974, 2.063, 7.447], [10.236, 8.396, 4.535], [1.227, 3.789, 3.986], [9.671, 8.197, 1.97], [2.159, 4.132, 6.469], [4.359, 0.681, 4.124], [7.977, 1.154, 0.684], [4.003, 1.525, 1.713], [4.933, 10.229, 6.395], [10.657, 9.876, 0.249], [9.168, 10.668, 3.766], [5.838, 10.446, 10.14], [4.572, 6.918, 5.711], [1.773, 4.052, 1.253], [10.337, 6.031, 3.044], [6.644, 7.551, 7.03]], "Si": [[3.74, 10.533, 5.393], [9.491, 8.795, 0.506], [8.685, 1.737, 9.994], [5.085, 6.901, 7.243], [2.553, 0.819, 1.576], [7.169, 2.915, 8.679], [8.222, 3.612, 5.941], [2.083, 4.7, 10.456], [4.505, 4.192, 8.854], [1.718, 4.869, 5.109], [2.011, 3.24, 7.807], [10.126, 5.735, 6.835], [9.463, 5.107, 2.03], [6.864, 10.512, 0.655], [7.849, 7.704, 5.915], [0.7, 0.261, 9.952], [10.448, 6.254, 9.971], [4.255, 6.483, 4.186], [5.187, 1.158, 2.804], [10.6, 7.647, 3.16], [9.584, 9.824, 5.039], [1.116, 0.506, 6.997], [7.076, 5.687, 3.856], [2.78, 8.763, 3.202], [1.014, 3.282, 2.469]], "Y": [[8.315, 1.798, 3.107], [5.85, 9.628, 8.152]]}}, "run_times": ["a learned potential's quench at 7 K/ps in LAMMPS, 4 melts to a run, 4 runs (400 to 402 atoms): 3,536 to 4,125 s each on 4 vCPUs (AMD EPYC).", "a learned potential's quench of 6 small cells in LAMMPS (80 atoms): 284 s on 4 vCPUs (AMD EPYC).", "r²SCAN relaxation, 6 runs (80 atoms): 18 to 53 s each on 16 vCPUs (AMD EPYC).", "r²SCAN single point, 6 runs (80 atoms): 6 to 14 s each on 16 vCPUs (AMD EPYC, Intel Xeon).", "HSE06 single point, 6 runs (80 atoms): 16 to 30 s each on 16 vCPUs (AMD EPYC, Intel Xeon)."]}